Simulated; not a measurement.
{"material": "Im-3m Na(110) on Pnma BaCO₃(100)", "family": "metals on semiconductors and insulators", "design": {"substrate": "BaCO3", "film": "Na", "fit": 1}, "method": "One abrupt interface between two stoichiometric slabs in vacuum, at 0 K, with the film strained to the substrate. Indices are on the axes of each space group's standard setting. Each crystal was relaxed beforehand in r²SCAN+rVV10 in VASP. The learned potential PET-MAD ranked its faces and endings, and with D3 chose the arrangement, and but for magnetic metals and some other magnets set the film's thinning and inner displacements and each slab's far face, which DFT holds as they are. r²SCAN+rVV10 in our DFT code (PAW, 480 eV, dipole correction) relaxed up to 6 Å on each side of the interface, and the same atoms of each slab alone, for up to three pairs of endings. The values are those of the pair with the highest work of separation less the cost of its two cuts, which is the potential's less what the bare slabs gain in DFT. Band edges are those of the unstrained bulk crystals in HSE06, plus any spin–orbit shift from r²SCAN in VASP, lined up by the atoms' potentials in each slab's middle, and followed to the interface along any field there.", "check_against_measurements": {"summary": "The barriers were compared with published measurements on 249 pairs, whatever face was measured and with a pair's two barriers related by its measured gap, and were 0.45 eV off for electrons and 0.53 for holes (root mean square), with the largest misses on wide gaps. Their differences between two substrates under one metal beat predicting none, though for electrons only narrowly without the gaps of over 5 eV, but those between two metals on one substrate didn't: they were 0.44 eV off against 0.38, though 70% of those measured at 0.2 eV or more had the right sign. The works were compared with those of 62 pairs, mostly from liquid drops on ceramics or glass and then raised by 28% (the median by which the solid metals' calculated surface energies exceed their liquids' measured surface tensions), and were 0.76 J/m² too high on average, most of all on nitrides, SiC and diamond, and their differences were worse than predicting none (1.04 against 0.54 J/m²). The dipole is unchecked. Where two metals' barriers were calculated to differ by 0.65 eV or more, the measured difference was typically a third of that, so a ranking of metals is the calculation's, and may not hold in real contacts. The 25 electron barriers that were calculated at 0.6 eV or less, with 1.5 eV or more for holes, were 0.5 eV too low on average. About a fifth of the library was added after this comparison: most of its magnets, ordered alloys and semimetals, every crystal of over 24 atoms, and those with Pr, Nd or a noble gas. Eleven electron barriers with those metals, seven of them Cr's, were then 0.77 eV off, or 0.43 without Cr on BN, which was 2.2 eV too low. Three more were stopped unfinished.", "properties": {"electron barrier": {"bar": "missed, with an error in a change of substrate of 0.63 eV, against a bar of 0.40 and 1.31 for predicting no change", "least_change_taken_as_resolved": "0.65 eV"}, "hole barrier": {"bar": "missed, with an error in a change of substrate of 0.80 eV, against a bar of 0.40 and 1.71 for predicting no change", "least_change_taken_as_resolved": "0.8 eV"}}, "failed": {"a barrier's change between two metals on one substrate": "an error of 0.44 eV, against a bar of 0.40 and 0.38 for predicting no change", "work of separation": "an error in a change of 1.04 J/m², against a bar of 0.45 and 0.54 for predicting no change"}}, "known_limit": "Against measurements of liquid metals on crystals with a gap, this method's works of separation did worse than predicting no change. They are those of ideal, clean faces, and can be many times the measured ones, above all on diamond, SiC and nitrides.", "warnings": ["Nothing tests whether the two crystals would react, or whether this interface could be grown. Other faces, endings or oxygen contents can give very different values."], "substrate": {"formula": "BaCO3", "space_group": "Pnma", "lattice_lengths_A": [6.271, 5.323, 8.919], "face": "(100)", "cells_in_the_ending": 1, "outer_planes_before_relaxing": "CO₃, Ba₂ at 1.0 Å, CO₃ at 2.1 Å", "hse06_gap_eV": 6.26, "r2scan_rvv10_gap_without_spin_orbit_coupling_eV": 4.91, "spin_orbit_coupling_included": true, "bare_ionisation_energy_eV": 6.85, "bare_electron_affinity_eV": 0.58}, "film": {"formula": "Na", "space_group": "Im-3m", "lattice_lengths_A": [4.183, 4.183, 4.183], "face": "(110)", "cells_in_the_ending": 1, "outer_planes_before_relaxing": "Na, Na at 3.0 Å", "note": "The lattice lengths are the unstrained crystal's, and the bare levels the strained film's.", "bare_work_function_eV": 2.97}, "fit": "8 cells of Na(110) on 2 of BaCO₃(100), with [3-31] along [001], in 94.9 Å² and 152 atoms; the film is strained by +0.1% and −4.2% in the plane and +1.4% along its normal", "values": {"electron_barrier_eV": 1.3, "hole_barrier_eV": 4.96, "work_of_separation_J_per_m2": 0.43, "shortest_distance_across_A": 2.32, "interface_dipole_eV": 1.08}, "standard_errors": {}, "definitions": {"electron_barrier_eV": "The substrate's conduction edge less the Fermi level.", "hole_barrier_eV": "The Fermi level less the substrate's valence edge.", "work_of_separation_J_per_m2": "The energy to part the interface into two relaxed slabs, with the film still strained.", "shortest_distance_across_A": "The shortest distance between an atom of the substrate and one of the film.", "interface_dipole_eV": "How far joining raises the film's levels against the substrate's, from where a common vacuum level puts them."}, "search": ["the learned potential PET-MAD, with D3's dispersion, relaxed 32 placings, and has a work of separation of 0.68 J/m² for this one", "BaCO₃ ends, before relaxing and in one cell of its face, in CO₃, Ba₂ at 1.0 Å, CO₃ at 2.1 Å"], "other_endings": [], "bonding": "shortest distance across 2.32 Å (Na–O, the film's atom first); contacts within 1.17 times their covalent radii and 0.7 Å of both atoms' shortest: Na–O 6.3 per nm² at 2.32–2.48 Å, Na–Ba 1.1 per nm² at 4.03 Å", "structure": {"cell_A": [[0.0, 8.919, 0.0], [-10.646, 0.0, 0.0], [0.0, 0.0, 43.2]], "symbols": "O O C O Ba Ba O C O O O O C O Ba Ba O C O O C O O O Ba Ba O C O O O O C O Ba Ba O C O O O O C O Ba Ba O C O O C O O O Ba Ba O C O O O O C O Ba Ba O C O O O O C O Ba Ba O C O O C O O O Ba Ba O C O O O O C O Ba Ba O C O O O O C O Ba Ba O C O O C O O O Ba Ba O C O O Na Na Na Na Na Na Na Na Na Na Na Na Na Na Na Na Na Na Na Na Na Na Na Na Na Na Na Na Na Na Na Na", "substrate_atoms": 120, "positions_from_the_learned_potential_A": [[-5.1, 1.58, 7.26], [-2.88, 1.58, 7.28], [-3.99, 2.24, 7.24], [-3.99, 3.52, 7.26], [-4.0, 8.27, 8.21], [-1.33, 3.58, 8.11], [-1.33, 8.02, 9.09], [-1.33, 6.72, 9.1], [-0.22, 6.09, 9.09], [-2.45, 6.09, 9.08], [-5.11, 2.82, 10.3], [-2.87, 2.82, 10.3], [-3.99, 2.18, 10.29], [-3.99, 0.89, 10.34], [-3.99, 5.2, 11.22], [-1.33, 0.74, 11.32], [-1.33, 5.34, 12.27], [-1.33, 6.64, 12.32], [-0.21, 7.28, 12.32], [-2.45, 7.28, 12.32], [-3.99, 2.28, 13.38], [-5.11, 1.63, 13.38], [-2.87, 1.63, 13.38], [-3.99, 3.58, 13.43], [-3.99, 8.17, 14.39], [-1.33, 3.71, 14.44], [-1.33, 8.04, 15.41], [-1.33, 6.74, 15.46], [-0.21, 6.09, 15.46], [-2.45, 6.09, 15.46], [-5.11, 2.82, 16.51], [-2.87, 2.82, 16.51], [-3.99, 2.18, 16.51], [-3.99, 0.88, 16.56], [-3.99, 5.21, 17.53], [-1.33, 0.75, 17.58], [-1.33, 5.34, 18.54], [-1.33, 6.64, 18.59], [-0.21, 7.28, 18.59], [-2.45, 7.28, 18.59], [-5.11, 1.63, 19.65], [-2.87, 1.63, 19.65], [-3.99, 2.28, 19.65], [-3.99, 3.57, 19.74], [-3.99, 8.19, 20.55], [-1.34, 3.71, 20.62], [-1.35, 8.02, 21.72], [-1.34, 6.73, 21.8], [-0.22, 6.1, 21.87], [-2.45, 6.08, 21.75], [-4.05, 2.21, 22.88], [-5.17, 2.84, 22.89], [-2.93, 2.86, 22.88], [-4.04, 0.91, 22.9], [-4.03, 5.25, 23.72], [-1.41, 0.76, 23.71], [-0.69, 5.75, 25.32], [-1.18, 6.94, 25.27], [-0.43, 7.95, 25.6], [-2.38, 7.15, 24.86], [-10.42, 1.58, 7.26], [-8.2, 1.58, 7.28], [-9.31, 2.24, 7.24], [-9.31, 3.52, 7.26], [-9.32, 8.27, 8.21], [-6.65, 3.58, 8.11], [-6.66, 8.02, 9.09], [-6.66, 6.72, 9.1], [-5.54, 6.09, 9.09], [-7.77, 6.09, 9.08], [-10.43, 2.82, 10.3], [-8.2, 2.82, 10.3], [-9.31, 2.18, 10.29], [-9.31, 0.89, 10.34], [-9.31, 5.2, 11.22], [-6.65, 0.74, 11.32], [-6.65, 5.34, 12.27], [-6.65, 6.64, 12.32], [-5.53, 7.28, 12.32], [-7.77, 7.28, 12.32], [-9.31, 2.28, 13.38], [-10.44, 1.63, 13.38], [-8.19, 1.63, 13.38], [-9.31, 3.58, 13.43], [-9.31, 8.17, 14.39], [-6.65, 3.71, 14.44], [-6.65, 8.04, 15.41], [-6.65, 6.74, 15.46], [-5.53, 6.09, 15.46], [-7.77, 6.09, 15.46], [-10.44, 2.82, 16.51], [-8.19, 2.82, 16.51], [-9.31, 2.18, 16.51], [-9.31, 0.88, 16.56], [-9.31, 5.21, 17.53], [-6.65, 0.75, 17.58], [-6.65, 5.34, 18.54], [-6.65, 6.64, 18.59], [-5.53, 7.28, 18.59], [-7.77, 7.28, 18.59], [-10.44, 1.63, 19.65], [-8.19, 1.63, 19.65], [-9.31, 2.28, 19.65], [-9.32, 3.57, 19.75], [-9.33, 8.18, 20.56], [-6.65, 3.7, 20.61], [-6.66, 8.03, 21.72], [-6.65, 6.74, 21.74], [-5.53, 6.1, 21.75], [-7.77, 6.09, 21.71], [-9.34, 2.14, 22.87], [-10.45, 2.81, 22.87], [-8.21, 2.77, 22.86], [-9.36, 0.85, 22.94], [-9.2, 5.15, 23.67], [-6.67, 0.71, 23.76], [-6.63, 5.41, 24.85], [-6.68, 6.68, 25.06], [-5.59, 7.38, 25.15], [-7.82, 7.28, 25.19], [-2.53, 1.2, 35.96], [-0.53, 0.64, 33.02], [-2.58, 1.21, 30.14], [-0.65, 0.54, 27.36], [-3.86, 4.54, 35.96], [-1.87, 3.99, 33.02], [-3.81, 4.6, 29.95], [-1.5, 4.26, 26.9], [-5.19, 7.89, 35.96], [-3.2, 7.33, 33.02], [-5.15, 7.84, 30.1], [-3.79, 7.58, 26.62], [-6.52, 2.31, 35.96], [-4.53, 1.76, 33.02], [-6.46, 2.31, 30.09], [-4.26, 2.06, 27.2], [-7.85, 5.66, 35.96], [-5.86, 5.1, 33.02], [-7.91, 5.68, 30.02], [-6.02, 4.87, 27.12], [-9.18, 0.08, 35.96], [-7.19, 8.45, 33.02], [-9.16, 0.09, 30.16], [-7.01, 8.5, 27.26], [-10.51, 3.43, 35.96], [-8.52, 2.87, 33.02], [-10.57, 3.45, 30.1], [-8.59, 2.76, 27.35], [-1.2, 6.77, 35.96], [-9.85, 6.22, 33.02], [-1.22, 6.81, 29.92], [-9.54, 6.67, 26.75]], "relaxed_positions_A": [[-5.1, 1.58, 7.26], [-2.88, 1.58, 7.28], [-3.99, 2.24, 7.24], [-3.99, 3.52, 7.26], [-4.0, 8.27, 8.21], [-1.33, 3.58, 8.11], [-1.33, 8.02, 9.09], [-1.33, 6.72, 9.1], [-0.22, 6.09, 9.09], [-2.45, 6.09, 9.08], [-5.11, 2.82, 10.3], [-2.87, 2.82, 10.3], [-3.99, 2.18, 10.29], [-3.99, 0.89, 10.34], [-3.99, 5.2, 11.22], [-1.33, 0.74, 11.32], [-1.33, 5.34, 12.27], [-1.33, 6.64, 12.32], [-0.21, 7.28, 12.32], [-2.45, 7.28, 12.32], [-3.99, 2.28, 13.38], [-5.11, 1.63, 13.38], [-2.87, 1.63, 13.38], [-3.99, 3.58, 13.43], [-3.99, 8.17, 14.39], [-1.33, 3.71, 14.44], [-1.33, 8.04, 15.41], [-1.33, 6.74, 15.46], [-0.21, 6.09, 15.46], [-2.45, 6.09, 15.46], [-5.11, 2.82, 16.51], [-2.87, 2.82, 16.51], [-3.99, 2.18, 16.51], [-3.99, 0.88, 16.56], [-3.99, 5.21, 17.53], [-1.33, 0.75, 17.58], [-1.33, 5.34, 18.54], [-1.33, 6.64, 18.59], [-0.21, 7.28, 18.59], [-2.45, 7.28, 18.59], [-5.11, 1.63, 19.65], [-2.87, 1.63, 19.65], [-3.99, 2.28, 19.65], [-3.99, 3.57, 19.7], [-3.98, 8.17, 20.67], [-1.32, 3.71, 20.72], [-1.32, 8.02, 21.68], [-1.32, 6.73, 21.72], [-0.2, 6.09, 21.74], [-2.43, 6.09, 21.7], [-3.98, 2.15, 22.8], [-5.1, 2.79, 22.78], [-2.86, 2.8, 22.79], [-3.98, 0.86, 22.88], [-3.99, 5.19, 23.79], [-1.31, 0.72, 23.86], [-1.32, 5.32, 24.79], [-1.31, 6.6, 24.76], [-0.19, 7.25, 24.78], [-2.42, 7.26, 24.71], [-10.42, 1.58, 7.26], [-8.2, 1.58, 7.28], [-9.31, 2.24, 7.24], [-9.31, 3.52, 7.26], [-9.32, 8.27, 8.21], [-6.65, 3.58, 8.11], [-6.66, 8.02, 9.09], [-6.66, 6.72, 9.1], [-5.54, 6.09, 9.09], [-7.77, 6.09, 9.08], [-10.43, 2.82, 10.3], [-8.2, 2.82, 10.3], [-9.31, 2.18, 10.29], [-9.31, 0.89, 10.34], [-9.31, 5.2, 11.22], [-6.65, 0.74, 11.32], [-6.65, 5.34, 12.27], [-6.65, 6.64, 12.32], [-5.53, 7.28, 12.32], [-7.77, 7.28, 12.32], [-9.31, 2.28, 13.38], [-10.44, 1.63, 13.38], [-8.19, 1.63, 13.38], [-9.31, 3.58, 13.43], [-9.31, 8.17, 14.39], [-6.65, 3.71, 14.44], [-6.65, 8.04, 15.41], [-6.65, 6.74, 15.46], [-5.53, 6.09, 15.46], [-7.77, 6.09, 15.46], [-10.44, 2.82, 16.51], [-8.19, 2.82, 16.51], [-9.31, 2.18, 16.51], [-9.31, 0.88, 16.56], [-9.31, 5.21, 17.53], [-6.65, 0.75, 17.58], [-6.65, 5.34, 18.54], [-6.65, 6.64, 18.59], [-5.53, 7.28, 18.59], [-7.77, 7.28, 18.59], [-10.44, 1.63, 19.65], [-8.19, 1.63, 19.65], [-9.31, 2.28, 19.65], [-9.31, 3.57, 19.7], [-9.31, 8.17, 20.67], [-6.65, 3.71, 20.72], [-6.64, 8.03, 21.72], [-6.64, 6.74, 21.74], [-5.53, 6.09, 21.71], [-7.76, 6.1, 21.75], [-9.29, 2.16, 22.8], [-10.41, 2.81, 22.8], [-8.17, 2.8, 22.8], [-9.3, 0.88, 22.87], [-9.27, 5.18, 23.82], [-6.64, 0.74, 23.87], [-6.63, 5.4, 24.78], [-6.62, 6.68, 24.9], [-5.5, 7.33, 24.88], [-7.74, 7.33, 25.04], [-2.6, 1.25, 36.12], [-0.61, 0.7, 33.18], [-2.7, 1.29, 30.56], [-0.98, 0.84, 27.88], [-3.93, 4.6, 36.12], [-1.94, 4.05, 33.18], [-3.87, 4.65, 29.97], [-1.47, 4.32, 26.92], [-5.26, 7.94, 36.12], [-3.27, 7.39, 33.18], [-5.14, 7.86, 30.24], [-3.77, 7.61, 26.57], [-6.59, 2.37, 36.12], [-4.6, 1.82, 33.18], [-6.54, 2.38, 30.28], [-4.24, 2.08, 27.47], [-7.92, 5.71, 36.12], [-5.93, 5.16, 33.18], [-7.98, 5.72, 30.05], [-6.27, 4.75, 27.04], [-9.25, 0.14, 36.12], [-7.26, 8.51, 33.18], [-9.2, 0.14, 30.33], [-6.93, 8.65, 27.56], [-10.58, 3.48, 36.12], [-8.59, 2.93, 33.18], [-10.67, 3.54, 30.29], [-8.83, 2.62, 27.45], [-1.27, 6.83, 36.12], [-9.92, 6.28, 33.18], [-1.25, 6.87, 30.02], [-9.57, 7.22, 26.72]], "largest_force_eV_per_A": 0.048}, "run_times": ["structure search with the learned potential PET-MAD and D3 (152 atoms): 608 s on 16 vCPUs (AMD EPYC).", "r²SCAN+rVV10 potentials and edges of a bulk crystal in our DFT code (20 atoms): 6 s on 16 vCPUs (AMD EPYC).", "HSE06 band edges of a bulk crystal in our DFT code (20 atoms): 8 s on 16 vCPUs (AMD EPYC).", "r²SCAN+rVV10 relaxation of a slab in our DFT code, 3 runs (32 to 152 atoms): 16 to 485 s each on 16 vCPUs (AMD EPYC, Intel Xeon).", "r²SCAN+rVV10 single point of a slab in our DFT code, 3 runs (32 to 152 atoms): 23 to 246 s each on 16 vCPUs (AMD EPYC)."]}